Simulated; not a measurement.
{"series": "Interstitials diffusing along the (114)[1-10] symmetric tilt boundary of WSi2 (C11b)", "what_changes": "the moving element", "about": "These values are gathered from the members' own records, and the series may have further members that aren't given here. A pair of members is compared in the methods that have both. The methods disagree on it if two put it in opposite orders, each by more than any stated margin, and it's otherwise too close to tell if one is within that margin. Signs are counted likewise. A percentage is null where the mean size is within the margin. Agreement between methods doesn't show that they're right.", "quantities": [{"quantity": "migration barrier in the easiest direction, in eV", "methods_and_checks": ["r²SCAN forms and saddles in the DFT code, from a learned potential's search, with the other methods as single points on those structures, scaled to their own lattices. They're at 0 K, with one defect in a small periodic cell. Each migration barrier counts from the lowest state in its own cell, so a boundary that binds the mover can have a higher one than the crystal and still carry more. A migration barrier leaves out the cost of forming the defect. Antisites weren't sought beside a guest, while one of the host's own defects stands for any small group that was found with that atom less or more. Too few measurements could be compared to pass or fail our migration barriers in conducting compounds. The mean error of r²SCAN was 1.56 eV for 3 loosely measured activation energies of guests in films of TiN (205% of their size, with all of ours too high). Such measurements disagree widely, and a film may have open gaps between its grains."], "members": [{"member": "H as an interstitial", "r²SCAN": 0.66, "PBEsol": 0.77, "RPBE": 0.68}, {"member": "B as an interstitial", "r²SCAN": 1.74, "PBEsol": 1.7, "RPBE": 1.59}, {"member": "C as an interstitial", "r²SCAN": 1.72, "PBEsol": 1.6, "RPBE": 1.57}, {"member": "N as an interstitial", "r²SCAN": 1.75, "PBEsol": 1.66, "RPBE": 1.49}, {"member": "O as an interstitial", "r²SCAN": 1.83, "PBEsol": 1.64, "RPBE": 1.62}, {"member": "F as an interstitial", "note": "For F as an interstitial, at the boundary: its lowest form also has Si of the clean cell over 0.7 Å from any site, as when the guest pushes an atom aside or takes its place.", "r²SCAN": 1.79, "PBEsol": 1.58, "RPBE": 1.55}, {"member": "the Si interstitial", "r²SCAN": 0.29, "PBEsol": 0.24, "RPBE": 0.23}, {"member": "the W interstitial", "note": "For the W interstitial, at the boundary: its route along [1-10] passes a form with an atom on another element's site, and such routes weren't sought systematically.", "r²SCAN": 2.38, "PBEsol": 2.27, "RPBE": 2.12}], "agreement": {"margin": 0.05, "all methods": {"on_each_member's_sign": {"agree": 8, "disagree": 0}, "on_each_pair's_order": {"agree": 18, "disagree": 3, "too_close_to_tell": 7}}, "PBEsol against r²SCAN": {"on_each_member's_sign": {"agree": 8, "disagree": 0}, "on_each_pair's_order": {"agree": 18, "disagree": 1, "too_close_to_tell": 9}, "mean_difference": -0.0875, "mean_absolute_difference_as_percent_of_the_mean_size": 7.6, "mean_absolute_difference_in_changes_between_members_as_percent_of_their_mean_size": 15.6}, "RPBE against r²SCAN": {"on_each_member's_sign": {"agree": 8, "disagree": 0}, "on_each_pair's_order": {"agree": 19, "disagree": 0, "too_close_to_tell": 9}, "mean_difference": -0.164, "mean_absolute_difference_as_percent_of_the_mean_size": 11.1, "mean_absolute_difference_in_changes_between_members_as_percent_of_their_mean_size": 15.9}}}, {"quantity": "segregation energy of the lowest state, in eV (negative where it's bound)", "methods_and_checks": ["r²SCAN forms and saddles in the DFT code, from a learned potential's search, with the other methods as single points on those structures, scaled to their own lattices. They're at 0 K, with one defect in a small periodic cell. Each migration barrier counts from the lowest state in its own cell, so a boundary that binds the mover can have a higher one than the crystal and still carry more. A migration barrier leaves out the cost of forming the defect. Antisites weren't sought beside a guest, while one of the host's own defects stands for any small group that was found with that atom less or more. Too few measurements could be compared to pass or fail our migration barriers in conducting compounds. The mean error of r²SCAN was 1.56 eV for 3 loosely measured activation energies of guests in films of TiN (205% of their size, with all of ours too high). Such measurements disagree widely, and a film may have open gaps between its grains. The perfect crystal's energy, from which a segregation energy counts, is corrected to a cell of 432 sites, by a method's own change there, or else by that of r²SCAN (or RPBE, for RPBE+D4). In MoSi2 and WSi2 a defect's energy can converge slowly with the cell's size. So a weak binding's sign may differ at a lower coverage. "], "members": [{"member": "H as an interstitial", "r²SCAN": -0.99, "PBEsol": -1.01, "RPBE": -0.97}, {"member": "B as an interstitial", "r²SCAN": -1.84, "PBEsol": -1.87, "RPBE": -1.78}, {"member": "C as an interstitial", "r²SCAN": -2.94, "PBEsol": -2.72, "RPBE": -2.53}, {"member": "N as an interstitial", "r²SCAN": -2.56, "PBEsol": -2.24, "RPBE": -2.1}, {"member": "O as an interstitial", "r²SCAN": -2.86, "PBEsol": -2.45, "RPBE": -2.48}, {"member": "F as an interstitial", "note": "For F as an interstitial, at the boundary: its lowest form also has Si of the clean cell over 0.7 Å from any site, as when the guest pushes an atom aside or takes its place.", "r²SCAN": -3.49, "PBEsol": -3.3, "RPBE": -3.29}, {"member": "the Si interstitial", "r²SCAN": -3.61, "PBEsol": -3.67, "RPBE": -3.47}, {"member": "the W interstitial", "note": "For the W interstitial, at the boundary: its route along [1-10] passes a form with an atom on another element's site, and such routes weren't sought systematically. For the W interstitial, in the perfect crystal: its route in any direction passes a form with an atom on another element's site, and such routes weren't sought systematically.", "r²SCAN": -5.66, "PBEsol": -5.56, "RPBE": -5.23}], "agreement": {"margin": 0.05, "all methods": {"on_each_member's_sign": {"agree": 8, "disagree": 0}, "on_each_pair's_order": {"agree": 27, "disagree": 0, "too_close_to_tell": 1}}, "PBEsol against r²SCAN": {"on_each_member's_sign": {"agree": 8, "disagree": 0}, "on_each_pair's_order": {"agree": 28, "disagree": 0}, "mean_difference": 0.141, "mean_absolute_difference_as_percent_of_the_mean_size": 5.6, "mean_absolute_difference_in_changes_between_members_as_percent_of_their_mean_size": 13.2}, "RPBE against r²SCAN": {"on_each_member's_sign": {"agree": 8, "disagree": 0}, "on_each_pair's_order": {"agree": 27, "disagree": 0, "too_close_to_tell": 1}, "mean_difference": 0.262, "mean_absolute_difference_as_percent_of_the_mean_size": 8.8, "mean_absolute_difference_in_changes_between_members_as_percent_of_their_mean_size": 13.3}}}, {"quantity": "migration barrier in the easiest direction less the perfect crystal's, in eV", "methods_and_checks": ["r²SCAN forms and saddles in the DFT code, from a learned potential's search, with the other methods as single points on those structures, scaled to their own lattices. They're at 0 K, with one defect in a small periodic cell. Each migration barrier counts from the lowest state in its own cell, so a boundary that binds the mover can have a higher one than the crystal and still carry more. A migration barrier leaves out the cost of forming the defect. Antisites weren't sought beside a guest, while one of the host's own defects stands for any small group that was found with that atom less or more. Too few measurements could be compared to pass or fail our migration barriers in conducting compounds. The mean error of r²SCAN was 1.56 eV for 3 loosely measured activation energies of guests in films of TiN (205% of their size, with all of ours too high). Such measurements disagree widely, and a film may have open gaps between its grains."], "members": [{"member": "H as an interstitial", "r²SCAN": 0.35, "PBEsol": 0.39, "RPBE": 0.37}, {"member": "B as an interstitial"}, {"member": "C as an interstitial", "r²SCAN": 0.84, "PBEsol": 0.68, "RPBE": 0.78}, {"member": "N as an interstitial", "r²SCAN": 0.86, "PBEsol": 0.8, "RPBE": 0.68}, {"member": "O as an interstitial", "r²SCAN": 0.88, "PBEsol": 0.67, "RPBE": 0.74}, {"member": "F as an interstitial", "note": "For F as an interstitial, at the boundary: its lowest form also has Si of the clean cell over 0.7 Å from any site, as when the guest pushes an atom aside or takes its place.", "r²SCAN": 1.47, "PBEsol": 1.29, "RPBE": 1.28}, {"member": "the Si interstitial", "r²SCAN": -0.15, "PBEsol": -0.19, "RPBE": -0.17}, {"member": "the W interstitial", "note": "For the W interstitial, at the boundary: its route along [1-10] passes a form with an atom on another element's site, and such routes weren't sought systematically. For the W interstitial, in the perfect crystal: its route in any direction passes a form with an atom on another element's site, and such routes weren't sought systematically.", "r²SCAN": 0.73, "PBEsol": 0.69, "RPBE": 0.57}]}, {"quantity": "activation energy of that mover's dilute flux in the easiest direction less the perfect crystal's, in eV (with the segregation energy counted)", "methods_and_checks": ["r²SCAN forms and saddles in the DFT code, from a learned potential's search, with the other methods as single points on those structures, scaled to their own lattices. They're at 0 K, with one defect in a small periodic cell. Each migration barrier counts from the lowest state in its own cell, so a boundary that binds the mover can have a higher one than the crystal and still carry more. A migration barrier leaves out the cost of forming the defect. Antisites weren't sought beside a guest, while one of the host's own defects stands for any small group that was found with that atom less or more. Too few measurements could be compared to pass or fail our migration barriers in conducting compounds. The mean error of r²SCAN was 1.56 eV for 3 loosely measured activation energies of guests in films of TiN (205% of their size, with all of ours too high). Such measurements disagree widely, and a film may have open gaps between its grains. The perfect crystal's energy, from which a segregation energy counts, is corrected to a cell of 432 sites, by a method's own change there, or else by that of r²SCAN (or RPBE, for RPBE+D4). In MoSi2 and WSi2 a defect's energy can converge slowly with the cell's size. So a weak binding's sign may differ at a lower coverage. "], "members": [{"member": "H as an interstitial", "r²SCAN": -0.63, "PBEsol": -0.62, "RPBE": -0.6}, {"member": "B as an interstitial", "r²SCAN": -1.82, "PBEsol": -1.7, "RPBE": -1.58}, {"member": "C as an interstitial", "r²SCAN": -2.1, "PBEsol": -2.04, "RPBE": -1.75}, {"member": "N as an interstitial", "r²SCAN": -1.7, "PBEsol": -1.44, "RPBE": -1.42}, {"member": "O as an interstitial", "r²SCAN": -1.98, "PBEsol": -1.78, "RPBE": -1.74}, {"member": "F as an interstitial", "note": "For F as an interstitial, at the boundary: its lowest form also has Si of the clean cell over 0.7 Å from any site, as when the guest pushes an atom aside or takes its place.", "r²SCAN": -2.01, "PBEsol": -2.01, "RPBE": -2.01}, {"member": "the Si interstitial", "r²SCAN": -3.76, "PBEsol": -3.86, "RPBE": -3.65}, {"member": "the W interstitial", "note": "For the W interstitial, at the boundary: its route along [1-10] passes a form with an atom on another element's site, and such routes weren't sought systematically. For the W interstitial, in the perfect crystal: its route in any direction passes a form with an atom on another element's site, and such routes weren't sought systematically.", "r²SCAN": -4.93, "PBEsol": -4.86, "RPBE": -4.65}], "agreement": {"margin": 0.05, "all methods": {"on_each_member's_sign": {"agree": 8, "disagree": 0}, "on_each_pair's_order": {"agree": 25, "disagree": 1, "too_close_to_tell": 2}}, "PBEsol against r²SCAN": {"on_each_member's_sign": {"agree": 8, "disagree": 0}, "on_each_pair's_order": {"agree": 26, "disagree": 0, "too_close_to_tell": 2}, "mean_difference": 0.0775, "mean_absolute_difference_as_percent_of_the_mean_size": 4.3, "mean_absolute_difference_in_changes_between_members_as_percent_of_their_mean_size": 9.4}, "RPBE against r²SCAN": {"on_each_member's_sign": {"agree": 8, "disagree": 0}, "on_each_pair's_order": {"agree": 25, "disagree": 1, "too_close_to_tell": 2}, "mean_difference": 0.191, "mean_absolute_difference_as_percent_of_the_mean_size": 8.1, "mean_absolute_difference_in_changes_between_members_as_percent_of_their_mean_size": 10.2}}}]}